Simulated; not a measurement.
{"reaction": "RhH(PF3)3 + HI → RhH2I(PF3)3", "what": "Oxidative addition in the gas: the metal inserts into the I–H bond of HI.", "about": "One reaction of two uncharged molecules in the gas. The first is a precursor for atomic layer or chemical vapour deposition, a fragment of one or the product of its earlier exchanges, and the other a co-reactant, etchant, by-product or radical that it may meet. Such reactions run where doses overlap, and are only analogues of those on a surface. The reaction was listed by rule, so the same pair may react faster in another way, and its molecules may never have been made. Each is taken as a monomer, though some, such as BH3 and many of Al's, dimerise. Formulas show which atoms are joined, and no multiple bonds.", "method": {"program": "PySCF 2.15.1, in Gaussian basis sets with density fitting. Elements beyond Kr have scalar-relativistic core potentials, and lighter ones no relativity.", "search": "The learned potential OrbMol-v2 searched each molecule's shapes, conformers and spins. It sought the path from random guesses with the bonds half made, and by drawing the free molecules together, and followed each saddle down on both sides. Isomers of one complex are taken to interconvert freely.", "structures": "The lowest few forms of each molecule and the lowest path's saddles were relaxed in ωB97X-D3(BJ), in def2-TZVP with def2-SVP on C and H. So were that path's intermediates, and the reactants' complex and the deepest one where the potential binds them by over 34 kJ/mol, in one whole spin. That functional also gave the harmonic vibrations (by finite differences), the dipoles, the Mayer bond orders and the Hirshfeld charges, whose free atoms are spherical, spin-restricted Hartree–Fock ones.", "energies": "Single points on those structures in def2-TZVPD, with no counterpoise correction. ωB97M-V is the main method, and each molecule has the spin that is lowest in it. Open shells are unrestricted, and so is a singlet saddle, pair's complex or molecule with a partly filled d shell, where ωB97X-D3(BJ) finds that lower. Those states were tested for stability only in that functional, from which the others start. The d⁰ molecules of Cr, Ru and Os were tested too, unless a doubt says otherwise, but are taken as open shells only where all four functionals prefer that by 8 kJ/mol or more, since exact exchange favours it. Other singlet molecules are restricted and untested. r²SCAN has no exact exchange, and usually puts barriers too low. Spin–orbit coupling is left out, but for the levels of free O, OH and halogen atoms, which are from separate first-order PBE0 runs in our DFT code.", "thermal_terms": "Ideal gases at 1 bar, of rigid rotors with unscaled harmonic vibrations, each in one conformer. The entropy of modes under about 100 cm⁻¹ is damped by Grimme's formula. All the methods share these terms.", "rates": "Transition-state theory from the free reactants over each saddle, with Eckart's tunnelling. That is in series with their meeting, as hard spheres 5 Å across, and with the products' parting, by detailed balance with such a meeting (or for a single product, with its falling apart at kT/h). They're forward rates, in the limit of high pressure, with any complex in a steady state. An error of 10 kJ/mol changes one eightfold at 300 °C. The shared entropies' error can be tenfold too, and isn't in the spread."}, "known_errors": ["Against measurements on small molecules, ωB97M-V missed three of our five marks. Its reaction enthalpies are off by 7 kJ/mol on average (8%) in 27 cases with no transition metal, which passed, and by 20 (24%) in 14 with one, which missed. Its 16 rates of abstraction are off threefold on average, which passed. Its 12 other rates are off twentyfold, and their changes between like cases by 106%, which missed. The worst are its only two of transition metals: Ti(NMe2)4 with NH3 is ten million times too slow, for no known reason, and Fe(CO)4 with H2, which changes spin, 20,000 times too fast. Its 20 activation energies are off by 7 kJ/mol (42%), which missed. In that order CCSD(T), which lacks that Ti case, is off by 6%, 16%, elevenfold, eightfold and 21%. Four more cases have no calculated rate. Nearly all the rates are of silanes and germanes, and none is of Mo, W, Ru, Rh or Ir, nor of an exchange between centres, a silylation, an addition to an oxo or a transfer of O.", "In 47 random cases with a rate, most of them small, a separate search from other random starts gave one over ten times higher in 1 (2%), by 300,000 times, and over ten times lower in 2.", "DFT refines only the potential's lowest saddle for a stage, unless that fails. "], "molecules": {"RhH(PF3)3": {"spin": "singlet", "charges_e": ["Rh -0.06"], "dipole_D": 0.25, "symmetry_number": 2}, "HI": {"spin": "singlet", "reacting_bonds": ["I–H 1.61 Å, order 0.99"], "charges_e": ["I -0.06"], "dipole_D": 0.51, "symmetry_number": 1}, "RhH2I(PF3)3": {"spin": "singlet", "reacting_bonds": ["Rh–I 2.69 Å, order 0.83", "Rh–H 1.58 Å, order 0.80"], "charges_e": ["Rh +0.06"], "dipole_D": 3.09, "symmetry_number": 1}}, "the_parted_bond_in_the_product": "I–H 3.22 Å, order 0.00", "reaction_enthalpy_at_298_K_kJ_mol": {"ωB97M-V": -110.5, "PW6B95-D3(BJ)": -101.0, "PBE0-D3(BJ)": -113.8, "r²SCAN-D4": -121.8, "range": "20.8 kJ/mol, 19% of their mean size", "signs": "agree"}, "of_which_zero_point_kJ_mol": 14.2, "reaction_entropy_at_298_K_J_mol_K": -169.2, "ωB97M-V_reaction_free_energy_at_1_bar_kJ_mol": {"100 °C": -46.9, "200 °C": -29.3, "300 °C": -11.6, "400 °C": 6.1}, "paths": [{"whole_spin": "singlet", "tries": 64, "path": "The lowest found. A lower one may exist.", "stages": [{"no_barrier": "On the potential the free reactants can fall together into the product with no barrier. ωB97X-D3(BJ) single points at 23 places on that approach, from +2 to -135 kJ/mol over those molecules in their lowest spins, show none over 4 kJ/mol, though one between two of them wouldn't show, and that functional and basis tend to bind more than ωB97M-V does."}], "lowest_complexes_found": [{"what": "the reactants' complex", "enthalpy_over_the_free_reactants_at_298_K_kJ_mol": {"ωB97M-V": -44.1, "PW6B95-D3(BJ)": -38.8, "PBE0-D3(BJ)": -48.2, "r²SCAN-D4": -47.3, "range": "9.4 kJ/mol, 21% of their mean size", "signs": "agree"}, "entropy_at_298_K_J_mol_K": -136.4, "parting": ["I–H 1.61 Å, order 0.96"], "forming": ["Rh–I 2.72 Å, order 0.53", "Rh–H 3.43 Å, order 0.00"], "charge_on_the_first_reactants_atoms_e": -0.18}]}], "rates": {"no_saddle": "The methods enter only by the reaction's free energy, so their agreement says nothing of the rate's error.", "°C": [100, 200, 300, 400], "log10_rate_constant_cm3_per_molecule_and_s": {"hard spheres": [-9.6, -9.6, -9.6, -9.5]}, "ωB97M-V_log10_chance_per_collision": [0.0, 0.0, 0.0, 0.0], "ωB97M-V_limited_at_300_°C_by": "the reactants' meeting, so this is only a ceiling, and the need to line up can make the real rate far lower"}, "doubts": ["A single product has to lose its energy in collisions, so at a reactor's low pressure the rate can be far lower, or the product may fall apart in another way."], "run_times": ["search over shapes, conformers and spins, with the learned potential OrbMol-v2, 3 runs (2 to 16 atoms): 7 to 81 s each on 4 vCPUs (AMD EPYC, Intel Xeon).", "ωB97X-D3(BJ) relaxations and vibrations, and single points in four functionals, in PySCF, 2 runs (14 to 16 atoms): 2,418 to 6,729 s each on 32 vCPUs (AMD EPYC).", "ωB97X-D3(BJ) relaxations and vibrations, and single points in four functionals, in PySCF (2 atoms): 11 s on 4 vCPUs (AMD EPYC).", "search for a reaction's path, with the learned potential OrbMol-v2 (16 atoms): 461 s on 16 vCPUs (AMD EPYC).", "ωB97X-D3(BJ) single points along a path, in PySCF (16 atoms): 2,451 s on 32 vCPUs (AMD EPYC).", "ωB97X-D3(BJ) relaxation of a complex, its vibrations, and single points in four functionals, in PySCF (16 atoms): 3,368 s on 32 vCPUs (AMD EPYC)."]}